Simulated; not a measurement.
{"material": "Pnma LaFeO₃(001) on P6₃/m Si₃N₄(10-10)", "family": "junctions of semiconductors and insulators", "design": {"substrate": "Si3N4", "film": "LaFeO3", "fit": 1}, "method": "One abrupt interface between two stoichiometric slabs in vacuum, at 0 K, with the film strained to the substrate. Indices are on the axes of each space group's standard setting. Each crystal was relaxed beforehand in r²SCAN+rVV10 in VASP. The learned potential PET-MAD ranked its faces and endings, and with D3 chose the arrangement, and but for magnetic metals and some other magnets set the film's thinning and inner displacements and each slab's far face, which DFT holds as they are. r²SCAN+rVV10 in our DFT code (PAW, 480 eV, dipole correction) relaxed up to 6 Å on each side of the interface, and the same atoms of each slab alone, for up to three pairs of endings. The values are those of the pair with the highest work of separation less the cost of its two cuts, which is the potential's less what the bare slabs gain in DFT. Band edges are those of the unstrained bulk crystals in HSE06, plus any spin–orbit shift from r²SCAN in VASP, lined up by the atoms' potentials in each slab's middle, and followed to the interface along any field there.", "check_against_measurements": {"summary": "The valence offsets were compared with published measurements on 103 pairs, whatever face was measured, and the conduction offsets on 40, many of them derived from measured gaps. They were 0.91 and 0.93 eV off (root mean square). Half of the valence offsets were within 0.38 eV, but 19 missed by over 1 eV, and the worst by 3.9 eV. Sorted afterwards, those with a face that is said to be made neutral by a partly filled plane, or with a warning of a field, did no better than predicting no change, and those with a gap of over 6 eV were about 1.2 eV off. The work and the dipole are unchecked. About a fifth of the library was added after this comparison: most of its magnets, ordered alloys and semimetals, every crystal of over 24 atoms, and those with Pr, Nd or a noble gas.", "properties": {"valence offset": {"bar": "missed, with a mean error in a change of 0.92 eV, against a bar of 0.35 and 1.76 for predicting no change", "least_change_taken_as_resolved": "0.95 eV"}, "conduction offset": {"bar": "missed, with a mean error in a change of 0.70 eV, against a bar of 0.35 and 1.42 for predicting no change", "least_change_taken_as_resolved": "0.95 eV"}}}, "warnings": ["HSE06 can miss a magnet's gap by over 1 eV. It makes those of iron(III)'s and chromium(III)'s oxides too wide, and those of manganese(II)'s compounds too narrow.", "Nothing tests how far the two crystals would react in time, or whether this interface could be grown. Other faces, endings or oxygen contents can give very different values."], "caution": "Some of these results are doubtful; see the notes after them.", "substrate": {"formula": "Si3N4", "space_group": "P6_3/m", "lattice_lengths_A": [7.597, 7.597, 2.903], "face": "(10-10)", "cells_in_the_ending": 1, "outer_planes_before_relaxing": "Si, N₃ at 0.6 Å, Si at 1.1 Å, Si at 1.5 Å", "on_the_relaxed_bare_face": "each element's outermost atom lies at a depth of 0.0 Å for N and 0.1 Å for Si", "hse06_gap_eV": 5.79, "r2scan_rvv10_gap_without_spin_orbit_coupling_eV": 4.97, "spin_orbit_coupling_included": false, "bare_ionisation_energy_eV": 7.53, "bare_electron_affinity_eV": 1.74}, "film": {"formula": "LaFeO3", "space_group": "Pnma", "lattice_lengths_A": [5.544, 7.82, 5.533], "face": "(001)", "cells_in_the_ending": 1, "outer_planes_before_relaxing": "O, O at 0.4 Å, O at 1.1 Å, La₂Fe₂ at 1.6 Å (the cut goes through a plane of O₂, and leaves it partly filled, with O)", "on_the_relaxed_bare_face": "each element's outermost atom lies at a depth of 0.0 Å for O, 0.9 Å for Fe and 1.0 Å for La", "space_group_note": "The group is that without the spins. The cell was relaxed in a magnetic order of lower symmetry.", "note": "The lattice lengths are the unstrained crystal's, and the bare levels the strained film's.", "hse06_gap_eV": 3.66, "r2scan_rvv10_gap_without_spin_orbit_coupling_eV": 1.7, "spin_orbit_coupling_included": false, "bare_ionisation_energy_eV": 6.61, "bare_electron_affinity_eV": 2.95}, "fit": "1 cell of LaFeO₃(001) on 2 of Si₃N₄(10-10), with [100] along [0001], in 44.1 Å² and 154 atoms; the film is strained by +4.7% and −2.9% in the plane and −0.2% along its normal", "values": {"valence_offset_eV": -1.62, "conduction_offset_eV": -3.75, "work_of_separation_J_per_m2": 2.69, "shortest_distance_across_A": 1.65, "interface_dipole_eV": -2.54, "alignment": "staggered (type II), with the lower conduction edge in LaFeO₃ and the higher valence edge in Si₃N₄"}, "standard_errors": {"valence_offset_eV": 0.1, "conduction_offset_eV": 0.1, "interface_dipole_eV": 0.1}, "definitions": {"valence_offset_eV": "The film's valence edge less the substrate's.", "conduction_offset_eV": "The film's conduction edge less the substrate's.", "work_of_separation_J_per_m2": "The energy to part the interface into two relaxed slabs, with the film still strained.", "shortest_distance_across_A": "The shortest distance between an atom of the substrate and one of the film.", "interface_dipole_eV": "How far joining raises the film's levels against the substrate's, from where a common vacuum level puts them.", "standard_errors": "Rough allowances for tied endings, a field in a slab, charge in r²SCAN's bands or a semimetal's gap on the k-mesh. They aren't statistical, and leave out the method's own error."}, "search": ["the learned potential PET-MAD, with D3's dispersion, relaxed 30 placings of 2 pairs of endings, and has a work of separation of 2.81 J/m² for this one", "Si₃N₄ ends, before relaxing and in one cell of its face, in Si, N₃ at 0.6 Å, Si at 1.1 Å, Si at 1.5 Å", "LaFeO₃ ends, before relaxing and in one cell of its face, in O, O at 0.4 Å, O at 1.1 Å, La₂Fe₂ at 1.6 Å (the cut goes through a plane of O₂, and leaves it partly filled, with O)", "the potential has no spin, and was given Ga in place of Fe"], "other_endings": ["in the same DFT with LaFeO₃ ending in O₂, O at 0.8 Å, La₂Fe₂ at 1.2 Å, O at 1.6 Å, which ranks 0.88 J/m² behind: valence offset +0.02 eV, conduction offset −2.11 eV, dipole −1.21 eV and work of separation 1.83 J/m², with a bare ionisation energy of 6.29 eV for LaFeO₃ and O–Si nearest across (its joined cell's furthest atom, of Si, moved 1.10 Å; less sure, for states deep in a bare slab's gap)"], "bonding": "shortest distance across 1.65 Å (O–Si, the film's atom first); contacts within 1.17 times their covalent radii and 0.7 Å of both atoms' shortest: O–Si 4.5 per nm² at 1.65–1.67 Å, La–N 4.5 per nm² at 2.31–2.46 Å", "magnetism": ["bulk LaFeO₃ is antiferromagnetic, with 4.0 µB on Fe, which came lowest from 4 collinear starts in VASP's r²SCAN before it was relaxed, by 93 meV for each magnetic atom; longer and non-collinear orders weren't tried, and the real crystal's may differ", "in our DFT code's spheres, which differ from VASP's, its magnetic atoms nearest the interface have 3.5 to 3.6 µB on Fe, against 3.6 to 3.7 µB on Fe at the bare face; inside the slab they have 3.7 µB on Fe", "LaFeO₃'s cells are counted as magnetic ones, and its slab's moments needn't cancel", "LaFeO₃'s edges leave out spin–orbit coupling", "with spins started as in the bulk, the joined cell has 0.1 µB, and its parts 0.0"], "moments_of_the_structures_atoms_bohr_magnetons": [-0.0, 0.03, -0.0, 0.0, 0.0, 0.0, 0.0, -0.0, -0.0, -0.0, 0.0, -0.0, 0.0, -0.0, -0.0, -0.0, 0.0, 0.0, 0.0, -0.0, 0.0, 0.0, -0.0, -0.0, -0.0, 0.0, -0.0, 0.0, -0.0, 0.0, -0.0, -0.0, 0.0, 0.0, 0.0, 0.0, 0.0, 0.0, 0.0, 0.01, -0.0, 0.0, -0.0, 0.03, -0.0, 0.0, 0.0, 0.0, 0.0, -0.0, -0.0, -0.0, 0.0, -0.0, 0.0, -0.0, -0.0, -0.0, 0.0, 0.0, -0.0, -0.0, 0.0, 0.0, 0.0, -0.0, 0.0, 0.0, 0.0, 0.0, 0.0, 0.0, -0.0, -0.0, -0.0, 0.0, -0.0, -0.0, -0.0, 0.0, 0.0, 0.0, -0.01, 0.0, 0.18, -0.18, 0.04, 0.0, 3.51, -3.57, 0.0, 0.08, -0.11, 0.06, -0.06, -0.14, 0.03, 0.0, -3.68, 3.61, 0.0, 0.04, 0.0, 0.04, 0.09, -0.0, -0.0, 0.0, 3.74, -3.74, 0.0, -0.0, 0.01, -0.02, -0.01, 0.0, 0.0, -0.0, -3.74, 3.74, 0.0, 0.0, -0.01, 0.01, 0.01, -0.01, -0.0, 0.0, 3.74, -3.72, 0.0, -0.0, 0.1, -0.01, -0.02, 0.04, 0.04, 0.0, -3.65, 3.56, 0.0, 0.0, -0.06, 0.01, -0.2, 0.05, 0.04, -0.01, 3.64, -3.47, -0.01, 0.1, -0.17, 0.08], "structure": {"cell_A": [[5.805, 0.0, 0.0], [0.0, 7.597, 0.0], [0.0, 0.0, 51.84]], "symbols": "Si N N N Si Si N N Si Si N N N Si Si N N N Si Si N N Si Si N N N Si Si N N N Si Si N N Si Si N N N Si Si N N N Si Si N N Si Si N N N Si Si N N N Si Si N N Si Si N N N Si Si N N N Si Si N N Si Si N N N Si O O O La Fe Fe La O O O O O O La Fe Fe La O O O O O O La Fe Fe La O O O O O O La Fe Fe La O O O O O O La Fe Fe La O O O O O O La Fe Fe La O O O O O O La Fe Fe La O O O", "substrate_atoms": 84, "positions_from_the_learned_potential_A": [[0.72, 7.37, 6.79], [2.18, 3.79, 6.61], [2.18, 6.57, 6.73], [0.73, 1.39, 6.92], [2.18, 2.33, 7.32], [2.18, 5.01, 7.69], [0.73, 5.27, 8.64], [2.18, 2.35, 9.08], [0.73, 2.41, 10.02], [0.72, 5.4, 10.38], [2.18, 6.23, 10.82], [0.73, 1.01, 11.04], [0.73, 3.8, 11.04], [2.18, 0.22, 11.53], [0.73, 3.58, 12.77], [2.18, 7.6, 13.25], [2.18, 2.78, 13.27], [0.73, 5.17, 13.47], [2.18, 6.0, 13.92], [2.18, 1.38, 14.29], [0.73, 1.41, 15.24], [2.18, 6.19, 15.64], [0.73, 6.22, 16.59], [0.73, 1.59, 16.96], [2.18, 2.43, 17.41], [0.73, 4.82, 17.61], [0.73, 0.0, 17.63], [2.18, 4.01, 18.11], [0.73, 7.38, 19.35], [2.18, 3.81, 19.83], [2.18, 6.58, 19.85], [0.73, 1.38, 20.0], [2.18, 2.2, 20.46], [2.18, 5.19, 20.89], [0.72, 5.26, 21.82], [2.19, 2.31, 22.17], [0.73, 2.37, 23.1], [0.74, 5.25, 23.57], [2.18, 6.11, 24.05], [0.7, 0.94, 24.17], [0.74, 3.68, 24.12], [2.17, 0.13, 24.62], [3.63, 7.37, 6.79], [5.08, 3.79, 6.61], [5.08, 6.57, 6.73], [3.63, 1.39, 6.92], [5.08, 2.33, 7.32], [5.08, 5.01, 7.69], [3.63, 5.27, 8.64], [5.08, 2.35, 9.08], [3.63, 2.41, 10.02], [3.63, 5.4, 10.38], [5.08, 6.23, 10.82], [3.63, 1.01, 11.04], [3.63, 3.8, 11.04], [5.08, 0.22, 11.53], [3.63, 3.58, 12.77], [5.08, 7.6, 13.25], [5.08, 2.78, 13.27], [3.63, 5.17, 13.47], [5.08, 6.0, 13.92], [5.08, 1.38, 14.29], [3.63, 1.41, 15.24], [5.08, 6.19, 15.64], [3.63, 6.22, 16.59], [3.63, 1.59, 16.96], [5.08, 2.43, 17.41], [3.63, 4.82, 17.61], [3.63, 0.0, 17.63], [5.08, 4.01, 18.11], [3.63, 7.38, 19.35], [5.08, 3.81, 19.83], [5.08, 6.58, 19.85], [3.63, 1.39, 19.98], [5.08, 2.2, 20.47], [5.08, 5.18, 20.88], [3.63, 5.22, 21.85], [5.07, 2.29, 22.18], [3.62, 2.4, 23.15], [3.63, 5.23, 23.63], [5.09, 6.08, 24.16], [3.6, 0.92, 24.1], [3.69, 3.67, 24.26], [5.04, 0.14, 24.6], [1.24, 0.17, 45.2], [5.1, 4.08, 45.23], [3.65, 1.93, 44.52], [0.32, 5.86, 44.19], [2.88, 0.27, 44.31], [3.57, 3.94, 44.22], [0.24, 2.08, 44.17], [3.61, 6.17, 44.05], [1.84, 3.91, 43.53], [2.08, 0.5, 42.61], [4.64, 3.91, 42.54], [4.98, 0.58, 42.55], [0.49, 5.95, 41.77], [3.3, 2.2, 41.45], [0.6, 0.31, 41.35], [0.48, 4.14, 41.28], [3.59, 6.14, 41.48], [0.76, 2.3, 41.05], [2.25, 4.43, 40.27], [2.15, 0.03, 40.1], [5.1, 4.4, 39.81], [5.1, 0.07, 39.81], [3.53, 2.23, 39.03], [0.76, 6.03, 38.67], [3.42, 0.33, 38.63], [3.42, 4.13, 38.63], [0.27, 2.23, 38.59], [3.3, 6.03, 38.23], [1.73, 3.86, 37.45], [1.73, 0.6, 37.46], [4.64, 3.87, 37.05], [4.64, 0.6, 37.05], [0.4, 6.03, 36.27], [3.17, 2.23, 35.91], [0.51, 0.33, 35.87], [0.51, 4.13, 35.87], [3.67, 6.03, 35.83], [0.63, 2.23, 35.47], [2.2, 4.4, 34.7], [2.2, 0.07, 34.7], [5.1, 4.4, 34.29], [5.1, 0.07, 34.29], [3.53, 2.23, 33.51], [0.76, 6.03, 33.15], [3.42, 0.33, 33.11], [3.42, 4.13, 33.11], [0.27, 2.23, 33.07], [3.3, 6.03, 32.71], [1.73, 3.86, 31.93], [1.73, 0.6, 31.94], [4.62, 3.93, 31.52], [4.72, 0.54, 31.61], [0.31, 5.96, 30.43], [3.49, 2.18, 30.28], [0.54, 0.45, 30.32], [0.68, 4.08, 30.43], [3.61, 6.07, 30.35], [0.25, 2.32, 29.99], [2.32, 4.27, 29.42], [2.04, 0.12, 29.08], [4.31, 5.04, 27.54], [4.68, 0.14, 28.95], [3.51, 2.36, 27.75], [0.44, 6.41, 27.63], [3.42, 0.54, 27.55], [2.78, 4.06, 27.63], [5.34, 3.1, 26.02], [2.15, 0.04, 26.28], [1.22, 4.39, 26.86], [4.96, 0.34, 26.26]], "relaxed_positions_A": [[0.72, 7.37, 6.79], [2.18, 3.79, 6.61], [2.18, 6.57, 6.73], [0.73, 1.39, 6.92], [2.18, 2.33, 7.32], [2.18, 5.01, 7.69], [0.73, 5.27, 8.64], [2.18, 2.35, 9.08], [0.73, 2.41, 10.02], [0.72, 5.4, 10.38], [2.18, 6.23, 10.82], [0.73, 1.01, 11.04], [0.73, 3.8, 11.04], [2.18, 0.22, 11.53], [0.73, 3.58, 12.77], [2.18, 7.6, 13.25], [2.18, 2.78, 13.27], [0.73, 5.17, 13.47], [2.18, 6.0, 13.92], [2.18, 1.38, 14.29], [0.73, 1.41, 15.24], [2.18, 6.19, 15.64], [0.73, 6.22, 16.59], [0.73, 1.59, 16.96], [2.18, 2.43, 17.41], [0.73, 4.82, 17.61], [0.73, 0.0, 17.63], [2.18, 4.01, 18.11], [0.73, 7.38, 19.35], [2.18, 3.82, 19.83], [2.18, 6.58, 19.85], [0.73, 1.38, 19.99], [2.18, 2.21, 20.45], [2.18, 5.19, 20.89], [0.72, 5.25, 21.83], [2.19, 2.31, 22.17], [0.73, 2.37, 23.09], [0.74, 5.25, 23.57], [2.18, 6.1, 24.06], [0.69, 0.95, 24.16], [0.75, 3.67, 24.12], [2.16, 0.13, 24.62], [3.63, 7.37, 6.79], [5.08, 3.79, 6.61], [5.08, 6.57, 6.73], [3.63, 1.39, 6.92], [5.08, 2.33, 7.32], [5.08, 5.01, 7.69], [3.63, 5.27, 8.64], [5.08, 2.35, 9.08], [3.63, 2.41, 10.02], [3.63, 5.4, 10.38], [5.08, 6.23, 10.82], [3.63, 1.01, 11.04], [3.63, 3.8, 11.04], [5.08, 0.22, 11.53], [3.63, 3.58, 12.77], [5.08, 7.6, 13.25], [5.08, 2.78, 13.27], [3.63, 5.17, 13.47], [5.08, 6.0, 13.92], [5.08, 1.38, 14.29], [3.63, 1.41, 15.24], [5.08, 6.19, 15.64], [3.63, 6.22, 16.59], [3.63, 1.59, 16.96], [5.08, 2.43, 17.41], [3.63, 4.82, 17.61], [3.63, 0.0, 17.63], [5.08, 4.01, 18.11], [3.63, 7.38, 19.35], [5.08, 3.81, 19.83], [5.08, 6.58, 19.85], [3.63, 1.39, 19.98], [5.07, 2.2, 20.46], [5.08, 5.18, 20.89], [3.63, 5.21, 21.86], [5.06, 2.3, 22.17], [3.62, 2.39, 23.15], [3.63, 5.22, 23.63], [5.1, 6.07, 24.17], [3.61, 0.91, 24.1], [3.69, 3.66, 24.27], [5.04, 0.12, 24.6], [1.21, 0.17, 45.23], [5.07, 4.08, 45.26], [3.62, 1.93, 44.55], [0.29, 5.86, 44.22], [2.85, 0.27, 44.34], [3.54, 3.94, 44.25], [0.21, 2.08, 44.2], [3.58, 6.17, 44.08], [1.81, 3.91, 43.56], [2.05, 0.51, 42.65], [4.62, 3.91, 42.57], [4.95, 0.58, 42.58], [0.46, 5.95, 41.8], [3.27, 2.2, 41.48], [0.57, 0.32, 41.38], [0.45, 4.15, 41.31], [3.56, 6.14, 41.51], [0.73, 2.31, 41.08], [2.22, 4.44, 40.3], [2.12, 0.03, 40.13], [5.07, 4.4, 39.84], [5.07, 0.07, 39.84], [3.5, 2.23, 39.06], [0.74, 6.03, 38.7], [3.39, 0.33, 38.66], [3.39, 4.13, 38.66], [0.24, 2.23, 38.62], [3.27, 6.03, 38.26], [1.71, 3.87, 37.49], [1.7, 0.6, 37.49], [4.61, 3.87, 37.08], [4.61, 0.6, 37.08], [0.37, 6.03, 36.3], [3.14, 2.23, 35.94], [0.49, 0.34, 35.9], [0.48, 4.13, 35.9], [3.64, 6.03, 35.86], [0.6, 2.23, 35.5], [2.17, 4.4, 34.73], [2.17, 0.07, 34.73], [5.07, 4.4, 34.32], [5.07, 0.07, 34.32], [3.5, 2.23, 33.54], [0.74, 6.03, 33.18], [3.39, 0.33, 33.14], [3.39, 4.13, 33.14], [0.24, 2.23, 33.1], [3.27, 6.03, 32.74], [1.71, 3.87, 31.97], [1.7, 0.6, 31.97], [4.6, 3.89, 31.5], [4.67, 0.6, 31.64], [0.31, 5.99, 30.54], [3.39, 2.16, 30.3], [0.51, 0.45, 30.33], [0.64, 4.09, 30.44], [3.63, 6.06, 30.35], [0.36, 2.3, 30.01], [2.29, 4.3, 29.43], [2.1, 0.09, 29.11], [4.31, 5.11, 27.66], [4.75, 0.16, 28.99], [3.48, 2.35, 27.78], [0.49, 6.42, 27.61], [3.45, 0.51, 27.59], [2.8, 4.07, 27.64], [5.35, 3.07, 25.99], [2.13, 0.06, 26.27], [1.19, 4.38, 26.88], [4.98, 0.33, 26.26]], "largest_force_eV_per_A": 0.067}, "notes_on_the_results": {"warnings": ["The slab of Si₃N₄ carries a field, by which its levels are put 0.69 eV higher at the interface than in its middle. The values are less sure for that.", "Alone, the slab of Si₃N₄ has states deep in its gap, as a face that isn't fully reconstructed does. Its bare levels, the dipole and the work may therefore be far from a real surface's, and so may the line-up where the crystals hardly bond.", "LaFeO₃'s bare levels, and so the dipole, are those of its partly filled plane, and may be far from a real surface's. So may the line-up, where the crystals hardly bond.", "The joined cell has next to no gap in r²SCAN, so the offsets depend on how the states there are filled.", "The joined cell has rearranged, moving an atom of O in LaFeO₃ by 2.2 Å, and another search could end elsewhere.", "The crystals have begun to react or mix, and the values include that. These atoms have lost at least half of their shortest bonds to their own crystal, and are bonded to the other: 1 O of LaFeO₃ (from Fe to Si)."]}, "run_times": ["structure search with the learned potential PET-MAD and D3 (154 atoms): 592 s on 16 vCPUs (AMD EPYC).", "r²SCAN+rVV10 potentials and edges of a bulk crystal in our DFT code, 2 runs (14 to 20 atoms): 7 to 11 s each on 16 vCPUs (AMD EPYC).", "HSE06 band edges of a bulk crystal in our DFT code, 2 runs (14 to 20 atoms): 12 to 29 s each on 16 vCPUs (AMD EPYC).", "r²SCAN+rVV10 relaxation of a slab in our DFT code, 5 runs (70 to 154 atoms): 103 to 1,397 s each on 16 vCPUs (AMD EPYC, Intel Xeon).", "r²SCAN+rVV10 single point of a slab in our DFT code, 5 runs (70 to 154 atoms): 28 to 681 s each on 16 vCPUs (AMD EPYC, Intel Xeon)."]}